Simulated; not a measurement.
{"series": "Defects between the sites in monoclinic ZrO2, at the charge +2", "what_changes": "the guest", "about": "These values are gathered from the members' own records, and the series may have further members that aren't given here. A pair of members is compared in the methods that have both. The methods disagree on it if two put it in opposite orders, each by more than any stated margin, and it's otherwise too close to tell if one is within that margin. Signs are counted likewise. A percentage is null where the mean size is within the margin. Agreement between methods doesn't show that they're right.", "quantities": [{"quantity": "the relaxation volume with the Fermi level tied to the conduction band's edge, in Å³", "methods_and_checks": ["Plane-wave PAW DFT, from supercells' stresses, with each method on its own lattice. Against measurements, and as a share of their mean size, HSE06 missed the volumes of 12 dopants in Si, Ge, GaAs and diamond by 20% on average, the pressure shifts of 16 levels in Si, Ge, GaAs and InP by 19%, and the traceless dipoles of 6 defects in Si and diamond by 26%, with every clear sign right. Most of those levels' shifts are largely the band's own. No other host was checked, and so no oxide or nitride."], "members": [{"member": "an interstitial C", "HSE06": 4.7, "DD-r²SCAN": 4.8, "r²SCAN": 5.0}, {"member": "an interstitial N", "HSE06": 4.1, "DD-r²SCAN": 4.1, "r²SCAN": 4.3}, {"member": "an interstitial O", "HSE06": 3.7, "DD-r²SCAN": 3.8, "r²SCAN": 4.0}, {"member": "an interstitial Zr", "HSE06": 14.9, "DD-r²SCAN": 16.0, "r²SCAN": 16.4}], "agreement": {"margin": 0.7, "all methods": {"on_each_member's_sign": {"agree": 4, "disagree": 0}, "on_each_pair's_order": {"agree": 4, "disagree": 0, "too_close_to_tell": 2}}, "DD-r²SCAN against HSE06": {"on_each_member's_sign": {"agree": 4, "disagree": 0}, "on_each_pair's_order": {"agree": 4, "disagree": 0, "too_close_to_tell": 2}, "mean_difference": 0.325, "mean_absolute_difference_as_percent_of_the_mean_size": 4.7, "mean_absolute_difference_in_changes_between_members_as_percent_of_their_mean_size": 9.6}, "r²SCAN against HSE06": {"on_each_member's_sign": {"agree": 4, "disagree": 0}, "on_each_pair's_order": {"agree": 4, "disagree": 0, "too_close_to_tell": 2}, "mean_difference": 0.575, "mean_absolute_difference_as_percent_of_the_mean_size": 8.4, "mean_absolute_difference_in_changes_between_members_as_percent_of_their_mean_size": 11.4}}}]}